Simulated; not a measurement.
{"series": "Pairs of As on a site of N with a defect on a site of Ga in wurtzite GaN, at the charge +2", "what_changes": "the partner", "about": "These values are gathered from the members' own records, and the series may have further members that aren't given here. A pair of members is compared in the methods that have both. The methods disagree on it if two put it in opposite orders, each by more than any stated margin, and it's otherwise too close to tell if one is within that margin. Signs are counted likewise. A percentage is null where the mean size is within the margin. Agreement between methods doesn't show that they're right.", "quantities": [{"quantity": "the relaxation volume with the Fermi level tied to the conduction band's edge, in Å³", "methods_and_checks": ["Plane-wave PAW DFT, from supercells' stresses, with each method on its own lattice. Against measurements, and as a share of their mean size, HSE06 missed the volumes of 12 dopants in Si, Ge, GaAs and diamond by 20% on average, the pressure shifts of 16 levels in Si, Ge, GaAs and InP by 19%, and the traceless dipoles of 6 defects in Si and diamond by 26%, with every clear sign right. Most of those levels' shifts are largely the band's own. No other host was checked, and so no oxide or nitride."], "members": [{"member": "B on a site of Ga", "HSE06": 20.4, "DD-r²SCAN": 20.0, "r²SCAN": 19.8}, {"member": "Ca on a site of Ga", "HSE06": 37.6, "DD-r²SCAN": 36.9, "r²SCAN": 36.8}], "agreement": {"margin": 0.7, "all methods": {"on_each_member's_sign": {"agree": 2, "disagree": 0}, "on_each_pair's_order": {"agree": 1, "disagree": 0}}, "DD-r²SCAN against HSE06": {"on_each_member's_sign": {"agree": 2, "disagree": 0}, "on_each_pair's_order": {"agree": 1, "disagree": 0}, "mean_difference": -0.55, "mean_absolute_difference_as_percent_of_the_mean_size": 1.9, "mean_absolute_difference_in_changes_between_members_as_percent_of_their_mean_size": 1.7}, "r²SCAN against HSE06": {"on_each_member's_sign": {"agree": 2, "disagree": 0}, "on_each_pair's_order": {"agree": 1, "disagree": 0}, "mean_difference": -0.7, "mean_absolute_difference_as_percent_of_the_mean_size": 2.4, "mean_absolute_difference_in_changes_between_members_as_percent_of_their_mean_size": 1.2}}}]}